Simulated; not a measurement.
{"subject": "The ideal tensile strength of the Σ5 (210)[001] symmetric tilt boundary of Cu (fcc), with W in place of Cu", "series": ["Tensile strength of the Σ5 (210)[001] symmetric tilt boundary of Cu (fcc) with guests, at 7.0 atoms per nm²", "Tensile strength of grain boundaries of Cu (fcc) with W"], "method": "Plane-wave PAW DFT in VASP 6.6.1 (our patched build, which its runs name), at 0 K, without vibrations or spin–orbit coupling. A periodic bicrystal is stretched along its boundaries' normal, with its width held at the bulk's and no shear strain, and its atoms are relaxed at each step. The strength is the highest normal stress on that path. r²SCAN, PBEsol and RPBE each have a path of their own, on their own lattice and with their own random shaking. The cell is too small for a crack or a dislocation to start locally, so this is an ideal strength, far above a real one. The cell has 30 sites, is 3.6 Å across at its narrowest, and has two equivalent boundaries about 12 Å apart. Their starting form was proposed by a search on potentials, relaxed by DFT in our DFT code, and scaled to VASP's lattice. Strains count from that clean cell's height. Each boundary has one W atom for every 0.14 nm², started at the site that was lowest for it in a wider cell, though another may be lower at this coverage. Whether so much would gather there isn't tested. A large guest's path starts compressed, and that of a small one on a site may start stretched. The clean boundary is pulled in the same cell, which may be wider than its smallest repeat, and so weaker. The steps are of 3% strain, until the stress has fallen by a fifth, or for three steps after its highest. A bicrystal goes on past such a fall while it has slid more than it has opened, and for up to six steps after its highest while its stress is rising again. Two more, of 1.5% and 0.75%, then start from the highest point so far, and from any earlier peak that it fell a fifth from. Each step's start is shaken by 0.02 Å, and relaxed without symmetry, by an optimiser of ours, to 0.008 eV/Å, or until its stress is 30% under the highest. So a stress that is marked as not fully relaxed shows only where we stopped, and might have fallen to nothing. No test for saddles follows, and the highest point usually lies slightly past an instability. The datasets are Cu and W_sv, the cutoff is 450 eV, and the Gaussian smearing is 0.15 eV. The bicrystal's mesh is 9×7×1. Stresses are corrected for the basis's own (Pulay) stress, which was found from the bulk's energies, and is +0.9 GPa in r²SCAN. The k-points that are listed for the lattice's runs are counted before the crystal's symmetry reduced them. The paths have no spin. r²SCAN's highest point is also solved from a start with parallel moments on its transition metals, though a rough first run in PBEsol can remove weak ones.", "known_errors": "In our tests, other shaking and a finer k-mesh changed 15 strengths of six boundaries by a median 2%, but one by over 10% (Cu with Bi), and moved Cu's stresses before the peak by up to 9% of its strength, and Al's by about 5%. Merely rerunning an Ir boundary that rearranges changed its strength by up to 12%. Doubling the cell's narrow side lowered the strength of Mo's Σ5 (310) by 11%, and made the Σ3 (111) of Mo and W give way sooner too, but didn't change that of NiAl's Σ5 (310). A second code, our DFT code, with the unstretched cell's height and shear relaxed, gave seven r²SCAN strengths from 5% lower to 0.5% higher. ", "lab_check": "This sort passed its lab check, of the sign of a guest's effect in metals, but with no margin. By the median of two or three boundaries, r²SCAN had the right sign for 36 of 37 pairs of guest and metal that mechanical tests find embrittled, and for 4 of 6 that they find strengthened. Three of those six changes are within 2% of zero, and it wrongly has Th weaken Ir by about 30%. Two more pairs had too few values. Most of the measurements are loose, and the strengths' sizes are unchecked.", "the_clean_boundary": {"strain_percent_and_stress_GPa": {"r²SCAN": [[0.0, 0.1], [3.0, 5.1], [6.0, 9.4], [9.0, 12.8], [12.0, 15.6], [15.0, 17.8], [16.5, 18.8], [17.25, 19.2], [18.0, 10.7, "not fully relaxed"]], "PBEsol": [[0.0, 0.2], [3.0, 5.4], [6.0, 9.8], [9.0, 13.3], [12.0, 16.2], [15.0, 18.5], [18.0, 20.2], [21.0, 21.4], [21.75, 14.6, "not fully relaxed"], [22.5, 15.1, "not fully relaxed"], [24.0, 14.5, "not fully relaxed"]], "RPBE": [[0.0, -0.2], [3.0, 3.8], [6.0, 7.1], [9.0, 9.7], [12.0, 11.7], [15.0, 13.4], [18.0, 14.8], [18.75, 9.6, "not fully relaxed"], [19.5, 9.9, "not fully relaxed"], [21.0, 9.8, "not fully relaxed"]]}, "strength_GPa": {"r²SCAN": 19.2, "PBEsol": 21.4, "RPBE": 14.8}, "r²SCAN_at_the_highest_stress": {"mean_sideways_stress_GPa": 13.2, "shear_stress_on_the_plane_GPa": 0.0}, "r²SCAN_structures": {"most_stretched_bond": {"atoms": "Cu–Cu", "length_A": {"at_0_percent": 2.66, "at_the_highest_stress": 3.28}, "its_nearer_atom_from_a_boundary_A": 0.0}, "roomiest_hole": {"at_0_percent": {"radius_to_the_nearest_nucleus_A": 2.0, "that_atom's_first_distance_from_a_boundary_A": 2}, "at_the_highest_stress": {"radius_to_the_nearest_nucleus_A": 2.3, "that_atom's_first_distance_from_a_boundary_A": 0}, "at_18_percent_not_fully_relaxed": {"radius_to_the_nearest_nucleus_A": 2.9, "that_atom's_first_distance_from_a_boundary_A": 2}}, "largest_sideways_slip_between_neighbours_A": {"at_the_highest_stress": 0.1, "at_18_percent_not_fully_relaxed": 0.7}}}, "the_boundary_with_W": {"strain_percent_and_stress_GPa": {"r²SCAN": [[0.0, -4.2], [3.0, 2.6], [6.0, 8.5], [9.0, 13.1], [12.0, 16.6], [15.0, 19.1], [18.0, 20.8], [21.0, 21.7], [24.0, 22.1], [25.5, 22.1], [26.25, 22.0], [27.0, 14.7, "not fully relaxed"]], "PBEsol": [[0.0, -4.2], [3.0, 2.9], [6.0, 8.9], [9.0, 13.6], [12.0, 17.2], [15.0, 19.8], [18.0, 21.5], [21.0, 22.5], [24.0, 22.9], [27.0, 23.0], [27.75, 23.0], [28.5, 22.8], [30.0, 15.3, "not fully relaxed"]], "RPBE": [[0.0, -2.4], [3.0, 2.9], [6.0, 7.3], [9.0, 10.7], [12.0, 13.2], [15.0, 14.9], [18.0, 16.0], [21.0, 16.6], [24.0, 16.6], [24.75, 10.9, "not fully relaxed"], [25.5, 11.8, "not fully relaxed"], [27.0, 11.5, "not fully relaxed"]]}, "strength_GPa": {"r²SCAN": 22.1, "PBEsol": 23.0, "RPBE": 16.6}, "r²SCAN_at_the_highest_stress": {"mean_sideways_stress_GPa": 17.1, "shear_stress_on_the_plane_GPa": 0.0}, "r²SCAN_structures": {"most_stretched_bond": {"atoms": "Cu–Cu", "length_A": {"at_0_percent": 2.55, "at_the_highest_stress": 3.33}, "its_nearer_atom_from_a_boundary_A": 1.8}, "roomiest_hole": {"at_0_percent": {"radius_to_the_nearest_nucleus_A": 2.0, "that_atom's_first_distance_from_a_boundary_A": 0}, "at_the_highest_stress": {"radius_to_the_nearest_nucleus_A": 2.2, "that_atom's_first_distance_from_a_boundary_A": 1}, "at_27_percent_not_fully_relaxed": {"radius_to_the_nearest_nucleus_A": 2.9, "that_atom's_first_distance_from_a_boundary_A": 3}}, "largest_sideways_slip_between_neighbours_A": {"at_the_highest_stress": 0.1, "at_27_percent_not_fully_relaxed": 0.1}}}, "result": {"strength_GPa": {"r²SCAN": 22.1, "PBEsol": 23.0, "RPBE": 16.6}, "change_from_the_clean_boundary_percent": {"r²SCAN": 15.2, "PBEsol": 7.4, "RPBE": 12.1}, "agreement": "The methods span 28% of the highest strength. In r²SCAN and RPBE it's stronger than the clean boundary. In PBEsol it's within 10% of the clean boundary, which is too close to tell."}, "structure": {"about": "The bicrystal at its highest stress, relaxed in r²SCAN, in Cartesian Å. Its boundaries began near 0.5 and 0.0 of its height.", "cell": [[3.583, 0.0, 0.0], [-1.791, 4.006, 0.0], [0.0, 0.0, 31.042]], "atoms": ["Cu 0.90 2.47 1.27", "Cu 2.69 0.85 2.07", "Cu -0.89 3.30 3.11", "Cu 0.90 1.67 4.21", "Cu 0.90 4.03 5.26", "Cu -0.90 2.41 6.23", "Cu 0.90 0.80 7.27", "Cu 0.90 3.19 8.24", "Cu 2.69 1.58 9.28", "Cu 0.90 -0.04 10.25", "Cu 0.89 2.32 11.31", "Cu 2.68 0.70 12.42", "Cu -0.90 3.14 13.47", "Cu 0.89 1.53 14.27", "Cu 0.89 1.53 16.77", "Cu -0.90 3.15 17.57", "Cu 2.68 0.70 18.61", "Cu 0.89 2.34 19.73", "Cu 0.89 -0.03 20.79", "Cu 2.68 1.59 21.76", "Cu 0.90 3.21 22.80", "Cu 0.89 0.81 23.78", "Cu -0.89 2.43 24.82", "Cu 0.90 4.05 25.80", "Cu 0.90 1.68 26.86", "Cu -0.89 3.31 27.97", "Cu 2.69 0.86 29.02", "Cu 0.90 2.47 29.81", "W 2.68 -0.11 15.52", "W -0.89 4.11 31.06"]}, "run_times": ["r²SCAN stresses of the perfect crystal, for its lattice, in VASP (1 atoms): 138 s on 16 vCPUs (AMD EPYC).", "PBEsol stresses of the perfect crystal, for its lattice, in VASP (1 atoms): 50 s on 16 vCPUs (AMD EPYC).", "RPBE stresses of the perfect crystal, for its lattice, in VASP (1 atoms): 86 s on 16 vCPUs (AMD EPYC).", "r²SCAN relaxation in VASP, 21 runs (30 atoms): 1,199 to 6,098 s each on 32 vCPUs (AMD EPYC, Intel Xeon).", "r²SCAN single point from other starting moments in VASP (30 atoms): 1,278 s on 32 vCPUs (AMD EPYC).", "PBEsol relaxation in VASP, 24 runs (30 atoms): 342 to 2,972 s each on 32 vCPUs (AMD EPYC, Intel Xeon).", "RPBE relaxation in VASP, 22 runs (30 atoms): 472 to 2,786 s each on 32 vCPUs (AMD EPYC, Intel Xeon)."]}